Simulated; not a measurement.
{"formula": "Sr5Mg2Sb5F", "space_group": "Cmcm", "property": "band gap", "method": {"name": "HSE06, without phonons or spin–orbit coupling, but for the values that name the coupling", "program": "dft", "known_error": "In our tests on 27 semiconductors to which it gave under 1 eV, HSE06 missed the measured gap by 0.2 eV on average."}, "notes": ["The change that spin–orbit coupling makes to the gap is from HSE06 made self-consistent with it.", "The gap with the coupling is the one to compare with measurement.", "In our tests on 16 gaps under 4 eV, HSE06 with the coupling was 0.2 eV narrower than measured on average, and it can be 1 eV narrower in an ionic crystal."], "caution": "Some of these results are doubtful; see the notes after them.", "values": {"band_gap_eV": 0.15, "gap_type": "direct", "valence_top_at": "Γ", "conduction_bottom_at": "Γ", "least_direct_gap_eV": 0.15, "band_gap_with_spin_orbit_eV": 0.06, "least_direct_gap_with_spin_orbit_eV": 0.06}, "structure": {"cell": {"a": 4.774, "b": 22.218, "c": 14.769}, "sites": [["Sr", "4a", 0, 0, 0], ["Sr", "4c", 0, 0.0968, 0.25], ["Sr", "4c", 0, 0.8997, 0.25], ["Sr", "8f", 0, 0.2724, 0.1218], ["Mg", "8f", 0, 0.3672, 0.5841], ["Sb", "4c", 0, 0.7049, 0.25], ["Sb", "8f", 0, 0.1499, 0.516], ["Sb", "8f", 0, 0.4935, 0.6545], ["F", "4c", 0, 0.3451, 0.25]], "relaxed_in": "r²SCAN+rVV10", "starting_structure": "a guess, made by putting other elements into another crystal's structure, and relaxing or resizing it with learned potentials"}, "ground_state": {"method": "r²SCAN+rVV10", "program": "dft", "energy_above_hull_meV_per_atom": 0, "band_gap_eV": 0.0, "band_gap_with_spin_orbit_eV": 0.0, "magnetic_order": "none"}, "notes_on_the_results": {"notes": ["In so narrow a gap the coupling may have inverted the bands, which this calculation doesn't check.", "The remaining notes are on the crystal's structure and ground state.", "The ground state's bands, in r²SCAN+rVV10, touch or overlap only slightly, and that functional can close a real gap."]}, "run_times": {"this_property": ["HSE06 single point with band energies, 8 runs (26 atoms): from 24 s (10 k-points, bands at 3 k-points) to 65 s (20 k-points, bands at 10 k-points) on 32 vCPUs (AMD EPYC), summing to 6.3 min.", "HSE06+SOC single point with band energies, 4 runs (26 atoms, 20 k-points): from 11 min (bands at 2 k-points) to 22 min (bands at 10 k-points) on 16 vCPUs (Intel Xeon), summing to 58 min.", "Together these used 19 vCPU-hours."]}}